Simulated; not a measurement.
{"formula": "Sc5Rh2Al4", "space_group": "Pbam", "property": "plasma frequency and Fermi velocity", "method": {"name": "r²SCAN", "program": "The DFT code and BoltzTraP2 26.3.1", "known_error": "In our tests on 28 metals, its plasma frequencies missed the measured ones by 13% in the median and were mostly too high, most of all in the magnets Fe and FeSn, at 1.7 and 2.6 times the measured."}, "notes": ["BoltzTraP2 interpolated the bands from 651 irreducible k-points. The sums over the Fermi surface are at 300 K, without spin–orbit coupling. The plasma frequency is Drude's, unscreened. All electrons are taken to have one mean free path λ, which isn't calculated. Correlations that make electrons heavier are left out."], "values": {"plasma_frequency_eV": 2.74, "rms_fermi_velocity_1e5_m_per_s": 3.38, "resistivity_times_mean_free_path_1e-16_ohm_m2": 23.8, "lowest_plasma_frequency_eV": 2.11, "highest_plasma_frequency_eV": 3.49, "resistivity_times_mean_free_path_along_best_axis_1e-16_ohm_m2": 16.1, "resistivity_times_mean_free_path_along_worst_axis_1e-16_ohm_m2": 34.9}, "structure": {"cell": {"a": 7.426, "b": 16.953, "c": 3.243}, "sites": [["Sc", "2a", 0, 0, 0], ["Sc", "4g", 0.1229, 0.42, 0], ["Sc", "4g", 0.2432, 0.2206, 0], ["Rh", "4h", 0.025, 0.3065, 0.5], ["Al", "4h", 0.07, 0.8502, 0.5], ["Al", "4h", 0.2103, 0.572, 0.5]], "relaxed_in": "r²SCAN", "starting_structure": "a guess, made by putting other elements into another crystal's structure, and relaxing or resizing it with learned potentials"}, "ground_state": {"method": "r²SCAN", "program": "dft", "energy_above_hull_meV_per_atom": 31, "magnetic_order": "none"}, "notes_on_the_results": {"notes": ["The plasma frequency is 3.49 eV along c, 2.44 along a and 2.11 along b, with a root mean square of 2.74. On their own k-mesh, these sums have 0.47 states per eV and atom at the Fermi level.", "The resistivity times λ is 16.1 × 10⁻¹⁶ Ω m² along c, 28.1 along a and 34.9 along b, with a harmonic mean of 23.8."]}, "run_times": {"this_property": ["r²SCAN single point with band energies, 7 runs (22 atoms, 120 k-points): from 18 s (bands at 48 k-points) to 67 s (bands at 320 k-points) on 16 vCPUs (AMD EPYC), summing to 5.5 min.", "BoltzTraP2, band interpolation and Boltzmann transport, 4 runs (22 atoms, 13 bands): from 3 s (48 irreducible k-points) to 5 s (651 irreducible k-points) on 4 vCPUs (AMD EPYC), summing to 14 s.", "Together these used 90 vCPU-minutes."]}}